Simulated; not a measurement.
{"property": "capture of carriers at a defect's level", "host": "zinc-blende BAs", "formula": "BAs", "space_group": "F-43m", "defect": "Zn on a site of B", "symbol": "Zn_B", "level": "(0/-1)", "method": "Every value is calculated by DFT, and not measured, in a plane-wave PAW program. The cell has 216 sites, on r²SCAN's lattice. Each charge's start came from a search of many sites, shapes and spins in r²SCAN and HSE06. HSE06 relaxed those starts. To find two states that a downhill path joins, one charge's structure is then given the other charge and relaxed. There is no spin–orbit coupling, dispersion term, vibrational entropy or narrowing of the gap by vibrations.", "no_result_in_HSE06": "Zn_B(0) has a carrier that is spread over the cell. When the lowest Zn_B(-1) was given a hole, a carrier stayed spread over the cell as it relaxed. No two localised states with their level in the gap were obtained. So it has no curves, which doesn't show that the real defect lacks this level.", "run_times": ["HSE06 relaxation and search for lower electronic states in the DFT code, 3 runs (216 atoms): 26 to 45 s each on one H100."]}